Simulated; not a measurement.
{"formula": "Co4AlS8", "space_group": "F-43m", "property": "magnetocrystalline anisotropy and orbital moments", "method": {"name": "r²SCAN with spin–orbit coupling, by second variation with a local stand-in for r²SCAN's exchange–correlation kernel in the spins' response", "program": "dft", "known_error": "We haven't tested its orbital moments against measurements."}, "notes": ["These values belong to the calculated collinear order, which may well not be the real one, and another order would have others.", "Orbital moments are means over a site's atoms, within atomic spheres, in second variation, and positive where parallel to the atom's spin.", "The finest k-mesh has 216 points, with 124 empty bands and a smearing of 0.1 eV.", "An element's sites are numbered as they come in the structure."], "caution": "The crystal's structure or ground state is in some doubt; see the notes after the results.", "values": {"anisotropy_constant_MJ_per_m3": null, "orbital_moments_μB": {"spins along a": {"Co": 0.014, "S1": 0.002, "S2": 0.004}}}, "structure": {"cell": {"a": 9.532}, "sites": [["Co", "16e", 0.3793, 0.3793, 0.3793], ["Al", "4a", 0, 0, 0], ["S", "16e", 0.1369, 0.1369, 0.1369], ["S", "16e", 0.6104, 0.6104, 0.6104]], "relaxed_in": "r²SCAN", "starting_structure": "a guess, made by putting other elements into a structure that a learned potential had relaxed, and scaling its cell"}, "ground_state": {"method": "r²SCAN", "program": "dft", "energy_above_hull_meV_per_atom": 59, "magnetic_order": "ferromagnetic"}, "notes_on_the_results": {"notes": ["Spin–orbit coupling is added to the collinear state by second variation. In r²SCAN the spin moments within atomic spheres are Co 0.11 μB.", "The crystal and its order are cubic, so to second order in the coupling no direction is favoured. The fourth-order constant that is left isn't calculated. In a metal it is usually some hundredths of a MJ/m³, but can be much more where an atom has a large orbital moment.", "The remaining notes are on the crystal's structure and ground state.", "DFT often gives a metal weak moments that the real one lacks, so this one's may not be real.", "The ground state's Fermi level lies less than 0.1 eV below a gap of about 0.9 eV, with 1 hole between them for every 13 atoms."]}, "run_times": {"this_property": ["r²SCAN single point with force-theorem magnetic anisotropy (13 atoms, 6×6×6 k-mesh, spin-polarised): 1.9 min on 4 vCPUs (AMD EPYC)."]}}